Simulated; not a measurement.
{"reaction": "SiBr2(OH)2 + H2O → SiBr(OH)3 + HBr", "what": "Protolysis in the gas: the OH of H2O takes the place of Br on Si, and that leaves with its H.", "about": "One reaction of two uncharged molecules in the gas. The first is a precursor for atomic layer or chemical vapour deposition, a fragment of one or the product of its earlier exchanges, and the other a co-reactant, etchant, by-product or radical that it may meet. Such reactions run where doses overlap, and are only analogues of those on a surface. The reaction was listed by rule, so the same pair may react faster in another way, and its molecules may never have been made. Each is taken as a monomer, though some, such as BH3 and many of Al's, dimerise. Formulas show which atoms are joined, and no multiple bonds.", "method": {"program": "PySCF 2.15.1, in Gaussian basis sets with density fitting. Elements beyond Kr have scalar-relativistic core potentials, and lighter ones no relativity.", "search": "The learned potential OrbMol-v2 searched each molecule's shapes, conformers and spins. It sought the path from random guesses with the bonds half made, and by drawing the free molecules together, and followed each saddle down on both sides. Isomers of one complex are taken to interconvert freely.", "structures": "The lowest few forms of each molecule and the lowest path's saddles were relaxed in ωB97X-D3(BJ), in def2-TZVP with def2-SVP on C and H. So were that path's intermediates, and the reactants' complex and the deepest one where the potential binds them by over 34 kJ/mol, in one whole spin. That functional also gave the harmonic vibrations (by finite differences), the dipoles, the Mayer bond orders and the Hirshfeld charges, whose free atoms are spherical, spin-restricted Hartree–Fock ones.", "energies": "Single points on those structures in def2-TZVPD, with no counterpoise correction. ωB97M-V is the main method, and each molecule has the spin that is lowest in it. Open shells are unrestricted, and so is a singlet saddle, pair's complex or molecule with a partly filled d shell, where ωB97X-D3(BJ) finds that lower. Those states were tested for stability only in that functional, from which the others start. The d⁰ molecules of Cr, Ru and Os were tested too, unless a doubt says otherwise, but are taken as open shells only where all four functionals prefer that by 8 kJ/mol or more, since exact exchange favours it. Other singlet molecules are restricted and untested. r²SCAN has no exact exchange, and usually puts barriers too low. Spin–orbit coupling is left out, but for the levels of free O, OH and halogen atoms, which are from separate first-order PBE0 runs in our DFT code.", "CCSD(T)": "On restricted Hartree–Fock orbitals with a frozen core, in def2-TZVPP, plus MP2's change on going to def2-QZVPP. It isn't extrapolated to a complete basis. Transition metals' outer s and p shells, and the d shells of Ga to Br and In to I, are correlated in these valence bases with no counterpoise correction, which overbinds their saddles and complexes (by up to 26 kJ/mol, or 39%, in a few tests in MP2).", "thermal_terms": "Ideal gases at 1 bar, of rigid rotors with unscaled harmonic vibrations, each in one conformer. The entropy of modes under about 100 cm⁻¹ is damped by Grimme's formula. All the methods share these terms.", "rates": "Transition-state theory from the free reactants over each saddle, with Eckart's tunnelling. That is in series with their meeting, as hard spheres 5 Å across, and with the products' parting, by detailed balance with such a meeting (or for a single product, with its falling apart at kT/h). They're forward rates, in the limit of high pressure, with any complex in a steady state. An error of 10 kJ/mol changes one eightfold at 300 °C. The shared entropies' error can be tenfold too, and isn't in the spread."}, "known_errors": ["Against measurements on small molecules, ωB97M-V missed three of our five marks. Its reaction enthalpies are off by 7 kJ/mol on average (8%) in 27 cases with no transition metal, which passed, and by 20 (24%) in 14 with one, which missed. Its 16 rates of abstraction are off threefold on average, which passed. Its 12 other rates are off twentyfold, and their changes between like cases by 106%, which missed. The worst are its only two of transition metals: Ti(NMe2)4 with NH3 is ten million times too slow, for no known reason, and Fe(CO)4 with H2, which changes spin, 20,000 times too fast. Its 20 activation energies are off by 7 kJ/mol (42%), which missed. In that order CCSD(T), which lacks that Ti case, is off by 6%, 16%, elevenfold, eightfold and 21%. Four more cases have no calculated rate. Nearly all the rates are of silanes and germanes, and none is of Mo, W, Ru, Rh or Ir, nor of an exchange between centres, a silylation, an addition to an oxo or a transfer of O.", "In 47 random cases with a rate, most of them small, a separate search from other random starts gave one over ten times higher in 1 (2%), by 300,000 times, and over ten times lower in 2.", "DFT refines only the potential's lowest saddle for a stage, unless that fails. "], "molecules": {"SiBr2(OH)2": {"spin": "singlet", "reacting_bonds": ["Si–Br 2.20 Å, order 1.17"], "charges_e": ["Si +0.43"], "dipole_D": 0.47, "symmetry_number": 2}, "H2O": {"spin": "singlet", "reacting_bonds": ["H–O 0.96 Å, order 1.00"], "dipole_D": 2.05, "symmetry_number": 2}, "SiBr(OH)3": {"spin": "singlet", "reacting_bonds": ["Si–O 1.62 Å, order 1.30"], "charges_e": ["Si +0.51"], "dipole_D": 0.59, "symmetry_number": 3}, "HBr": {"spin": "singlet", "reacting_bonds": ["H–Br 1.42 Å, order 0.99"], "dipole_D": 0.95, "symmetry_number": 1}}, "reaction_enthalpy_at_298_K_kJ_mol": {"ωB97M-V": -28.8, "PW6B95-D3(BJ)": -26.1, "PBE0-D3(BJ)": -21.0, "r²SCAN-D4": -28.2, "CCSD(T)": -29.6, "range": "8.6 kJ/mol, 32% of their mean size", "signs": "agree"}, "of_which_zero_point_kJ_mol": -5.3, "reaction_entropy_at_298_K_J_mol_K": -8.5, "ωB97M-V_reaction_free_energy_at_1_bar_kJ_mol": {"100 °C": -25.8, "200 °C": -25.2, "300 °C": -24.8, "400 °C": -24.5}, "paths": [{"whole_spin": "singlet", "tries": 312, "path": "The lowest found. A lower one may exist.", "stages": [{"saddle_between": "the reactants' complex and the products' complex, by descents in DFT", "imaginary_mode_cm-1": "170i", "enthalpy_over_the_free_reactants_at_298_K_kJ_mol": {"ωB97M-V": 43.9, "PW6B95-D3(BJ)": 46.8, "PBE0-D3(BJ)": 43.1, "r²SCAN-D4": 38.6, "CCSD(T)": 52.4, "range": "13.8 kJ/mol, 31% of their mean size", "signs": "agree"}, "of_which_zero_point_kJ_mol": 8.6, "entropy_at_298_K_J_mol_K": -171.1, "parting": ["Si–Br 2.77 Å, order 0.47", "H–O 1.05 Å, order 0.70"], "forming": ["Si–O 1.79 Å, order 0.82", "H–Br 1.94 Å, order 0.31"], "charge_on_the_first_reactants_atoms_e": -0.25, "structure_Å": "O 0.00 0.00 0.00; H -0.18 -0.73 0.61; Si 1.21 -0.33 -1.02; O 1.14 -1.40 -2.23; H 1.14 -1.00 -3.11; Br 1.40 1.65 -2.05; Br 1.59 -2.54 0.61; O 2.85 -0.24 -0.31; H 2.81 -1.06 0.35; H 3.12 0.62 0.05"}], "lowest_complexes_found": [{"what": "the reactants' complex", "enthalpy_over_the_free_reactants_at_298_K_kJ_mol": {"ωB97M-V": -30.2, "PW6B95-D3(BJ)": -28.9, "PBE0-D3(BJ)": -31.6, "r²SCAN-D4": -32.2, "range": "3.3 kJ/mol, 11% of their mean size", "signs": "agree"}, "entropy_at_298_K_J_mol_K": -130.3, "parting": ["Si–Br 2.22 Å, order 1.12", "H–O 0.97 Å, order 0.98"], "forming": ["Si–O 3.39 Å, order 0.06", "H–Br 3.14 Å, order 0.00"], "charge_on_the_first_reactants_atoms_e": -0.09}]}], "rates": {"°C": [100, 200, 300, 400], "log10_rate_constant_cm3_per_molecule_and_s": {"ωB97M-V": [-21.5, -20.0, -19.0, -18.3], "PW6B95-D3(BJ)": [-21.9, -20.3, -19.3, -18.5], "PBE0-D3(BJ)": [-21.4, -19.9, -18.9, -18.2], "r²SCAN-D4": [-20.7, -19.4, -18.5, -17.9], "CCSD(T)": [-22.7, -20.9, -19.8, -18.9], "range": [2.0, 1.5, 1.3, 1.0]}, "ωB97M-V_log10_chance_per_collision": [-12.2, -10.8, -9.8, -9.1], "ωB97M-V_limited_at_300_°C_by": "a saddle", "ωB97M-V_tunnelling_factor_at_the_highest_saddle": [1.0, 1.0, 1.0, 1.0]}, "doubts": ["Some of these results are doubtful; see the notes after them."], "notes_on_the_results": {"doubts": ["On the potential the singlet saddle's descent towards the reactants stops in a strained form, about 29 kJ/mol over them. The way between the two wasn't sought, so the barrier may be higher."]}, "run_times": ["search over shapes, conformers and spins, with the learned potential OrbMol-v2, 4 runs (2 to 8 atoms): 13 to 28 s each on 4 vCPUs (AMD EPYC, Intel Xeon).", "ωB97X-D3(BJ) relaxations and vibrations, and single points in four functionals, in PySCF, 2 runs (7 to 8 atoms): 205 to 292 s each on 8 vCPUs (AMD EPYC, Intel Xeon).", "ωB97X-D3(BJ) relaxations and vibrations, and single points in four functionals, in PySCF, 2 runs (2 to 3 atoms): 10 to 18 s each on 4 vCPUs (AMD EPYC).", "search for a reaction's path, with the learned potential OrbMol-v2, 2 runs (10 atoms): 353 to 514 s each on 16 vCPUs (AMD EPYC).", "ωB97X-D3(BJ) saddle search and vibrations, and single points in four functionals, in PySCF (10 atoms): 1,576 s on 8 vCPUs (Intel Xeon).", "ωB97X-D3(BJ) relaxation of a complex, its vibrations, and single points in four functionals, in PySCF (10 atoms): 510 s on 8 vCPUs (AMD EPYC).", "CCSD(T) in a triple-zeta basis, and MP2 in that and a quadruple-zeta one, in PySCF, 2 runs (7 to 10 atoms): 502 to 1,503 s each on 16 vCPUs (AMD EPYC, Intel Xeon).", "CCSD(T) in a triple-zeta basis, and MP2 in that and a quadruple-zeta one, in PySCF, 2 runs (2 to 3 atoms): 5 to 6 s each on 4 vCPUs (AMD EPYC).", "CCSD(T) in a triple-zeta basis, and MP2 in that and a quadruple-zeta one, in PySCF (8 atoms): 331 s on 8 vCPUs (Intel Xeon)."]}